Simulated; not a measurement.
{"formula": "Y4Rh4Ga", "space_group": "C2/m", "property": "orbital make-up of the electronic states", "method": {"name": "r²SCAN, with Löwdin's projections of the states", "program": "our DFT code", "known_error": "In our tests on 61 crystals, our DFT code and VASP agreed within 0.05 eV on a centre and 1 point on a share nine times in ten, but another choice of orbitals often changes a share by 10 to 60% of itself, and typically moves a centre by 0.1 eV, or by 0.3 for an early metal's d and 0.7 for a metal's p."}, "notes": ["Our DFT code projects the states on free atoms' orbitals, made orthogonal by Löwdin's method, and our own script averages over energy, so counts and shares are approximate.", "A shell's centre is the mean energy of the middle 80% of its filled states, over all its element's atoms, and its marks are the means around their 10% and 90% points. Its count includes its share of the bonds, so a formally empty shell has one too.", "Energies are from the Fermi level, and states are counted down to −12 eV, or −17 for Y 4d, Ga 4s and Ga 4p. A shell may have gaps between its marks, so its centre is a mean and needn't be a level. Weight in a distant band can pull a mark far out, and the centre too.", "Densities of states are of both spins, and are converged to about 5%, except beside narrow peaks and in dips. Those at the Fermi level are averaged over about 0.1 eV, so beside a steep edge they take in its tail.", "The rest of the states lies in shells that aren't named, such as most elements' outer s, or in no orbital, as between the atoms. Most metals' empty p shells aren't projected on, so their neighbours' counts and shares take in part of that weight.", "The d shell of Y is wide enough to take in part of the neighbours' states, so its weight in the filled states and at the Fermi level can be too high."], "values": {"filled_shells": {"Y 4d": {"electrons_per_atom": 1.9, "centre_eV": -2.31, "lower_mark_eV": -4.0, "upper_mark_eV": -0.4}, "Rh 4d": {"electrons_per_atom": 8.5, "centre_eV": -2.49, "lower_mark_eV": -3.7, "upper_mark_eV": -1.2}, "Ga 4s": {"electrons_per_atom": 1.2, "centre_eV": -7.11, "lower_mark_eV": -7.9, "upper_mark_eV": -2.7}, "Ga 4p": {"electrons_per_atom": 2.1, "centre_eV": -3.18, "lower_mark_eV": -4.6, "upper_mark_eV": -0.9}}, "states_at_the_fermi_level_per_eV_per_atom": 0.52, "mean_states_per_eV_per_atom_in_ranges_from_the_fermi_level": {"−1.5 to 0 eV": 0.72, "−0.3 to 0 eV": 0.52, "0 to 0.3 eV": 0.56, "0 to 1.5 eV": 0.77}, "shares_at_the_fermi_level_percent": {"Y 4d": 48, "Rh 4d": 28, "Ga 4p": 7, "Ga 4s": 1, "the rest": 17}, "states_at_the_fermi_level_per_eV_per_atom_of_its_element": {"Y 4d": 0.57, "Rh 4d": 0.32, "Ga 4s": 0.056, "Ga 4p": 0.31}}, "structure": {"cell": {"a": 10.407, "b": 4.022, "c": 9.507, "beta": 111}, "sites": [["Y", "4i", 0.1043, 0, 0.3867], ["Y", "4i", 0.2461, 0, 0.8357], ["Rh", "4i", 0.3814, 0, 0.3797], ["Rh", "4i", 0.4577, 0, 0.1334], ["Ga", "2a", 0, 0, 0]], "relaxed_in": "r²SCAN", "starting_structure": "a guess, made by putting other elements into another crystal's structure, and relaxing or resizing it with learned potentials"}, "ground_state": {"method": "r²SCAN", "program": "our DFT code", "energy_above_hull_meV_per_atom": 31, "magnetic_order": "none"}, "notes_on_the_results": {"notes": ["Within 1.5 eV of the Fermi level the density of states, per eV and atom and averaged over about 0.1 eV, is highest (1.37) at −1.40 eV. Within 1.5 eV of the Fermi level it is lowest (0.45) at −0.55 eV."]}, "run_times": {"this_property": ["Our DFT code, r²SCAN single point with density of states (9 atoms, 10×10×10 k-mesh, 18×18×18 k-mesh for the density of states): 1.8 min on 16 vCPUs (AMD EPYC)."]}}